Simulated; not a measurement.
{"formula": "Rb3Ru2O6", "space_group": "R3", "property": "magnetic ground state among collinear orders", "method": {"name": "r²SCAN", "program": "dft", "known_error": "On insulators without a U in our tests, it told rightly whether a magnet has a net moment or is an antiferromagnet in 124 of 135, missed measured ordered moments by 0.4 μB on average, and gave an order to 9 of 22 that really have none. Its competing phases and elements may have used any of our builds. Put on one zero, their energies agreed within 0.13 meV per atom in nine of ten, but about one magnetic run in fifty ended in another state."}, "notes": ["The moments are spins alone, and a site's is that within a sphere whose radius is about 0.4 of its atom's shortest bond. That holds only a third to three quarters of a 4d or 5d ion's spin.", "A label such as Ru1 counts that element's sites, in the structure's order."], "caution": "Some of these results are doubtful; see the notes after them.", "values": {"magnetic_order": "antiferromagnetic", "kind_of_order_is_decided_in_this_method": true, "net_moment_μB_per_formula_unit": 0.0, "site_moments_μB": {"Ru1": [1.07, -1.07], "Ru2": [0.67, -0.67], "Ru3": [0.68, -0.68], "Ru4": [1.06, -1.06], "O2": [0.16, -0.16], "O3": [0.1, -0.1], "O4": [0.1, -0.1]}, "list_of_orders": [{"order": "spins opposed in all of the Ru1–Ru2 pairs at 2.44 Å, all of the Ru3–Ru4 pairs at 2.48 Å, all of the Ru1–Ru4 pairs at 2.72 Å and 2/3 at 6.58 Å", "energy_meV_per_magnetic_atom": -24}, {"order": "the ground state's order (spins opposed in all of the Ru1–Ru2 pairs at 2.44 Å, all of the Ru3–Ru4 pairs at 2.48 Å, all of the Ru1–Ru4 pairs at 2.72 Å and none at 6.58 Å)", "energy_meV_per_magnetic_atom": -24}, {"order": "spins opposed in none of the Ru1–Ru2 pairs at 2.44 Å, all of the Ru3–Ru4 pairs at 2.48 Å, all of the Ru1–Ru4 pairs at 2.72 Å and all at 6.58 Å", "energy_meV_per_magnetic_atom": 0}]}, "structure": {"cell": {"a": 11.309, "c": 10.368}, "sites": [["Rb", "9b", 0.0247, 0.3964, 0], ["Rb", "9b", 0.0647, 0.7039, 0.6761], ["Ru", "3a", 0, 0, 0.1721], ["Ru", "3a", 0, 0, 0.4106], ["Ru", "3a", 0, 0, 0.6715], ["Ru", "3a", 0, 0, 0.9095], ["O", "9b", 0.021, 0.1381, 0.0416], ["O", "9b", 0.0321, 0.1404, 0.5408], ["O", "9b", 0.1481, 0.1246, 0.2853], ["O", "9b", 0.1521, 0.1136, 0.7957]], "relaxed_in": "r²SCAN", "starting_structure": "a guess, made by putting other elements into another crystal's structure, and relaxing or resizing it with learned potentials"}, "ground_state": {"method": "r²SCAN", "program": "dft", "energy_above_hull_meV_per_atom": 0}, "notes_on_the_results": {"notes": ["By their coarse meshes of k-points, the list's energies can be several meV off.", "Spins are opposed in all of the Ru3–Ru4 pairs at 2.47 Å and in all of the Ru1–Ru2 pairs at 2.47 Å.", "This is the lowest state found from 34 collinear starts. The list's distances and energies, per Ru, are from rougher runs with fewer k-points, on the structure relaxed from parallel spins. With the two compared states relaxed and with the full k-points, this state lies 29 meV per Ru below the state that parallel spins led to. Some spins of a parallel start turned over by themselves, so there is no relaxed parallel state to compare with. The list leaves out further states, from +0.2 up.", "Without a U, the gap in r²SCAN of a compound with moments on an open d shell can be several times too narrow.", "The ground state leaves out spin–orbit coupling, which is strong on Ru, and can change or remove the moments, and with them the order and any gap."]}}